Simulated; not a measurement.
{"material": "I4₁/amd Sn(101) on I-4 InPS₄(100)", "family": "metals on semiconductors and insulators", "design": {"substrate": "InPS4", "film": "Sn", "fit": 1}, "method": "One abrupt interface between two stoichiometric slabs in vacuum, at 0 K, with the film strained to the substrate. Indices are on the axes of each space group's standard setting. Each crystal was relaxed beforehand in r²SCAN+rVV10 in VASP. The learned potential PET-MAD ranked its faces and endings, and with D3 chose the arrangement, and but for magnetic metals and some other magnets set the film's thinning and inner displacements and each slab's far face, which DFT holds as they are. r²SCAN+rVV10 in our DFT code (PAW, 480 eV, dipole correction) relaxed up to 6 Å on each side of the interface, and the same atoms of each slab alone, for up to three pairs of endings. The values are those of the pair with the highest work of separation less the cost of its two cuts, which is the potential's less what the bare slabs gain in DFT. Band edges are those of the unstrained bulk crystals in HSE06, plus any spin–orbit shift from r²SCAN in VASP, lined up by the atoms' potentials in each slab's middle, and followed to the interface along any field there.", "check_against_measurements": {"summary": "The barriers were compared with published measurements on 249 pairs, whatever face was measured and with a pair's two barriers related by its measured gap, and were 0.45 eV off for electrons and 0.53 for holes (root mean square), with the largest misses on wide gaps. Their differences between two substrates under one metal beat predicting none, though for electrons only narrowly without the gaps of over 5 eV, but those between two metals on one substrate didn't: they were 0.44 eV off against 0.38, though 70% of those measured at 0.2 eV or more had the right sign. The works were compared with those of 62 pairs, mostly from liquid drops on ceramics or glass and then raised by 28% (the median by which the solid metals' calculated surface energies exceed their liquids' measured surface tensions), and were 0.76 J/m² too high on average, most of all on nitrides, SiC and diamond, and their differences were worse than predicting none (1.04 against 0.54 J/m²). The dipole is unchecked. Where two metals' barriers were calculated to differ by 0.65 eV or more, the measured difference was typically a third of that, so a ranking of metals is the calculation's, and may not hold in real contacts. The 25 electron barriers that were calculated at 0.6 eV or less, with 1.5 eV or more for holes, were 0.5 eV too low on average. About a fifth of the library was added after this comparison: most of its magnets, ordered alloys and semimetals, every crystal of over 24 atoms, and those with Pr, Nd or a noble gas. Eleven electron barriers with those metals, seven of them Cr's, were then 0.77 eV off, or 0.43 without Cr on BN, which was 2.2 eV too low. Three more were stopped unfinished.", "properties": {"electron barrier": {"bar": "missed, with an error in a change of substrate of 0.63 eV, against a bar of 0.40 and 1.31 for predicting no change", "least_change_taken_as_resolved": "0.65 eV"}, "hole barrier": {"bar": "missed, with an error in a change of substrate of 0.80 eV, against a bar of 0.40 and 1.71 for predicting no change", "least_change_taken_as_resolved": "0.8 eV"}}, "failed": {"a barrier's change between two metals on one substrate": "an error of 0.44 eV, against a bar of 0.40 and 0.38 for predicting no change", "work of separation": "an error in a change of 1.04 J/m², against a bar of 0.45 and 0.54 for predicting no change"}}, "known_limit": "Against measurements of liquid metals on crystals with a gap, this method's works of separation did worse than predicting no change. They are those of ideal, clean faces, and can be many times the measured ones, above all on diamond, SiC and nitrides. Our DFT code often warns that a k-mesh, which is shifted off Γ, lacks the crystal's symmetry. For 107 bulk crystals with that warning, the HSE06 gaps were within 0.1 eV of VASP's. Its effect on the slabs is untested.", "warnings": ["Nothing tests how far the two crystals would react in time, or whether this interface could be grown. Other faces, endings or oxygen contents can give very different values."], "caution": "Some of these results are doubtful; see the notes after them.", "substrate": {"formula": "InPS4", "space_group": "I-4", "lattice_lengths_A": [5.637, 5.637, 9.058], "face": "(100)", "cells_in_the_ending": 1, "outer_planes_before_relaxing": "S₂, InP at 1.3 Å, S₂ at 2.6 Å, S₂ at 2.9 Å (the cut goes through a plane of S₃, and leaves it partly filled, with S₂)", "on_the_relaxed_bare_face": "each element's outermost atom lies at a depth of 0.0 Å for S, 1.2 Å for P and 2.0 Å for In", "hse06_gap_eV": 3.47, "r2scan_rvv10_gap_without_spin_orbit_coupling_eV": 2.81, "spin_orbit_coupling_included": true, "bare_ionisation_energy_eV": 7.36, "bare_electron_affinity_eV": 3.9}, "film": {"formula": "Sn", "space_group": "I4_1/amd", "lattice_lengths_A": [5.836, 5.836, 3.185], "face": "(101)", "cells_in_the_ending": 1, "outer_planes_before_relaxing": "Sn, Sn at 0.7 Å, Sn at 2.8 Å", "note": "The lattice lengths are the unstrained crystal's, and the bare levels the strained film's.", "bare_work_function_eV": 4.5}, "fit": "8 cells of Sn(101) on 3 of InPS₄(100), with [3-1-3] along [011], in 153.2 Å² and 206 atoms; the film is strained by +3.7% and −4.8% in the plane and +1.0% along its normal", "values": {"electron_barrier_eV": 1.73, "hole_barrier_eV": 1.73, "work_of_separation_J_per_m2": 0.63, "shortest_distance_across_A": 2.57, "interface_dipole_eV": -1.13}, "standard_errors": {}, "definitions": {"electron_barrier_eV": "The substrate's conduction edge less the Fermi level.", "hole_barrier_eV": "The Fermi level less the substrate's valence edge.", "work_of_separation_J_per_m2": "The energy to part the interface into two relaxed slabs, with the film still strained.", "shortest_distance_across_A": "The shortest distance between an atom of the substrate and one of the film.", "interface_dipole_eV": "How far joining raises the film's levels against the substrate's, from where a common vacuum level puts them."}, "search": ["the learned potential PET-MAD, with D3's dispersion, relaxed 32 placings, and has a work of separation of 0.55 J/m² for this one", "InPS₄ ends, before relaxing and in one cell of its face, in S₂, InP at 1.3 Å, S₂ at 2.6 Å, S₂ at 2.9 Å (the cut goes through a plane of S₃, and leaves it partly filled, with S₂)", "Sn ends, before relaxing and in one cell of its face, in Sn, Sn at 0.7 Å, Sn at 2.8 Å"], "other_endings": [], "bonding": "shortest distance across 2.57 Å (Sn–S, the film's atom first); contacts within 1.17 times their covalent radii and 0.7 Å of both atoms' shortest: Sn–S 3.3 per nm² at 2.57–2.79 Å, Sn–In 2.6 per nm² at 2.85–3.24 Å", "structure": {"cell_A": [[5.637, 9.058, 0.0], [-11.275, 9.058, 0.0], [0.0, 0.0, 48.0]], "symbols": "S S In P S S S S In P S S S S In P S S S S In P S S S S In P S S S S In P S S S S In P S S S S In P S S S S In P S S S S In P S S S S In P S S S S In P S S S S In P S S S S In P S S S S In P S S S S In P S S S S In P S S S S In P S S S S In P S S S S In P S S S S In P S S Sn Sn Sn Sn Sn Sn Sn Sn Sn Sn Sn Sn Sn Sn Sn Sn Sn Sn Sn Sn Sn Sn Sn Sn Sn Sn Sn Sn Sn Sn Sn Sn Sn Sn Sn Sn Sn Sn Sn Sn Sn Sn Sn Sn Sn Sn Sn Sn Sn Sn Sn Sn Sn Sn Sn Sn Sn Sn Sn Sn Sn Sn Sn Sn Sn Sn Sn Sn Sn Sn Sn Sn Sn Sn Sn Sn Sn Sn Sn Sn", "substrate_atoms": 126, "positions_from_the_learned_potential_A": [[-7.48, 7.94, 7.3], [-4.3, 14.73, 7.45], [-6.09, 8.21, 9.3], [-3.05, 15.78, 8.45], [-1.56, 14.78, 9.61], [-9.46, 7.91, 10.01], [-4.57, 12.41, 10.11], [-1.4, 10.26, 10.37], [-2.82, 13.59, 11.45], [-5.65, 11.3, 11.45], [-4.31, 10.2, 12.53], [-1.09, 12.4, 12.81], [-7.37, 7.87, 12.93], [-4.17, 14.77, 13.19], [-5.64, 9.06, 14.28], [-8.46, 6.79, 14.28], [-7.11, 5.71, 15.37], [-9.55, 7.87, 15.62], [-4.55, 12.4, 15.75], [-1.35, 10.24, 16.0], [-2.82, 13.59, 17.1], [-5.64, 11.32, 17.1], [-4.29, 10.24, 18.19], [-1.09, 12.4, 18.44], [-7.37, 7.87, 18.57], [-4.17, 14.77, 18.82], [-5.64, 9.06, 19.91], [-8.46, 6.79, 19.91], [-7.11, 5.71, 21.0], [-9.56, 7.86, 21.27], [-4.59, 12.43, 21.4], [-1.34, 10.26, 21.61], [-2.8, 13.53, 22.71], [-5.65, 11.33, 22.75], [-4.36, 10.23, 23.87], [-1.04, 12.38, 24.05], [-7.48, 7.87, 24.24], [-4.03, 14.47, 24.67], [-5.95, 9.35, 25.62], [-2.65, 15.65, 25.61], [-6.77, 5.59, 26.54], [-9.48, 7.63, 26.98], [3.79, 7.94, 7.3], [1.34, 5.67, 7.45], [-6.09, 17.26, 9.3], [2.59, 6.72, 8.45], [-7.2, 14.78, 9.61], [1.82, 7.91, 10.01], [1.07, 3.35, 10.11], [-7.04, 10.26, 10.37], [2.82, 4.53, 11.45], [-0.01, 2.24, 11.45], [-9.94, 10.2, 12.53], [-6.73, 12.4, 12.81], [3.91, 7.87, 12.93], [1.47, 5.71, 13.19], [0.0, 0.0, 14.28], [2.82, 6.79, 14.28], [-7.11, 14.77, 15.37], [1.73, 7.87, 15.62], [1.09, 3.34, 15.75], [-6.99, 10.24, 16.0], [2.82, 4.53, 17.1], [-0.0, 2.26, 17.1], [-9.93, 10.24, 18.19], [-6.73, 12.4, 18.44], [3.91, 7.87, 18.57], [1.47, 5.71, 18.82], [0.0, 0.0, 19.91], [2.82, 6.79, 19.91], [-7.11, 14.77, 21.0], [1.74, 7.89, 21.26], [1.12, 3.39, 21.46], [-6.99, 10.24, 21.66], [2.84, 4.59, 22.77], [0.07, 2.26, 22.79], [-9.95, 10.25, 23.98], [-6.74, 12.41, 24.12], [4.41, 7.84, 24.41], [1.55, 5.99, 24.39], [-0.39, 0.83, 25.86], [2.95, 6.99, 25.47], [-7.58, 14.64, 26.86], [1.83, 8.3, 26.63], [-1.84, 7.94, 7.3], [-4.3, 5.67, 7.45], [-0.46, 8.21, 9.3], [-3.05, 6.72, 8.45], [-1.56, 5.72, 9.61], [-3.82, 7.91, 10.01], [1.07, 12.41, 10.11], [-1.4, 1.2, 10.37], [-2.82, 4.53, 11.45], [-0.01, 11.3, 11.45], [1.33, 10.2, 12.53], [-1.09, 3.34, 12.81], [-1.73, 7.87, 12.93], [-4.17, 5.71, 13.19], [-0.0, 9.06, 14.28], [-2.82, 6.79, 14.28], [-1.47, 5.71, 15.37], [-3.91, 7.87, 15.62], [1.09, 12.4, 15.75], [-1.35, 1.18, 16.0], [-2.82, 4.53, 17.1], [0.0, 11.32, 17.1], [1.35, 10.24, 18.19], [-1.09, 3.34, 18.44], [-1.73, 7.87, 18.57], [-4.17, 5.71, 18.82], [-0.0, 9.06, 19.91], [-2.82, 6.79, 19.91], [-1.47, 5.71, 21.0], [-3.91, 7.87, 21.26], [1.12, 12.39, 21.35], [-1.29, 1.2, 21.69], [-2.79, 4.49, 22.71], [0.05, 11.3, 22.69], [1.29, 10.19, 23.85], [-1.06, 3.36, 24.12], [-1.62, 7.79, 24.06], [-4.07, 5.57, 24.54], [-0.42, 9.45, 25.56], [-2.7, 6.79, 25.44], [-1.41, 5.82, 26.71], [-3.86, 8.06, 26.59], [-8.05, 12.48, 40.7], [0.36, 0.85, 39.81], [-9.03, 11.52, 37.97], [5.06, 8.97, 37.02], [-10.05, 10.4, 35.09], [-7.94, 12.38, 34.25], [0.12, 0.27, 32.3], [-9.01, 11.19, 31.53], [4.86, 8.39, 29.6], [-10.01, 10.45, 28.57], [-0.3, 7.95, 40.7], [-3.16, 5.38, 39.81], [-1.28, 6.99, 37.97], [-4.1, 4.44, 37.02], [-2.3, 5.87, 35.09], [-0.19, 7.85, 34.25], [-3.37, 4.9, 32.36], [-1.22, 6.76, 31.4], [0.7, 12.3, 29.01], [-2.73, 5.42, 28.87], [3.93, 7.95, 40.7], [1.07, 5.38, 39.81], [2.95, 6.99, 37.97], [0.13, 4.44, 37.02], [1.93, 5.87, 35.09], [4.03, 7.85, 34.25], [0.86, 4.73, 32.22], [3.05, 6.74, 31.36], [-0.44, 3.61, 29.53], [1.84, 5.54, 28.81], [-3.82, 12.48, 40.7], [-6.68, 9.91, 39.81], [-4.8, 11.52, 37.97], [-7.62, 8.97, 37.02], [-5.82, 10.4, 35.09], [-3.72, 12.38, 34.25], [-6.72, 9.37, 32.29], [-4.59, 11.37, 31.41], [-7.92, 8.16, 29.52], [-6.04, 10.18, 28.35], [0.41, 12.48, 40.7], [-2.45, 9.91, 39.81], [-0.57, 11.52, 37.97], [-3.39, 8.97, 37.02], [-1.6, 10.4, 35.09], [0.51, 12.38, 34.25], [-2.54, 9.33, 32.29], [-0.49, 11.4, 31.54], [-3.6, 8.4, 29.33], [-1.29, 10.23, 28.16], [-1.0, 3.42, 40.7], [1.77, 9.91, 39.81], [-1.98, 2.46, 37.97], [0.84, 8.97, 37.02], [2.63, 10.4, 35.09], [-0.9, 3.32, 34.25], [1.56, 9.27, 32.23], [-2.07, 2.29, 31.58], [0.53, 8.26, 29.56], [3.19, 10.27, 28.02], [-8.75, 7.95, 40.7], [-5.98, 14.44, 39.81], [-4.1, 16.05, 37.97], [-6.92, 13.49, 37.02], [-5.12, 14.92, 35.09], [-8.65, 7.85, 34.25], [-6.15, 13.83, 32.25], [-4.05, 15.81, 31.51], [-7.31, 12.54, 29.6], [-5.29, 14.94, 28.41], [-4.52, 7.95, 40.7], [-1.75, 14.44, 39.81], [-5.51, 6.99, 37.97], [-2.69, 13.49, 37.02], [-6.53, 5.87, 35.09], [-4.42, 7.85, 34.25], [-1.89, 13.92, 32.4], [-5.44, 6.8, 31.32], [-3.68, 12.13, 28.66], [-1.58, 14.31, 29.03]], "relaxed_positions_A": [[-7.48, 7.94, 7.3], [-4.3, 14.73, 7.45], [-6.09, 8.21, 9.3], [-3.05, 15.78, 8.45], [-1.56, 14.78, 9.61], [-9.46, 7.91, 10.01], [-4.57, 12.41, 10.11], [-1.4, 10.26, 10.37], [-2.82, 13.59, 11.45], [-5.65, 11.3, 11.45], [-4.31, 10.2, 12.53], [-1.09, 12.4, 12.81], [-7.37, 7.87, 12.93], [-4.17, 14.77, 13.19], [-5.64, 9.06, 14.28], [-8.46, 6.79, 14.28], [-7.11, 5.71, 15.37], [-9.55, 7.87, 15.62], [-4.55, 12.4, 15.75], [-1.35, 10.24, 16.0], [-2.82, 13.59, 17.1], [-5.64, 11.32, 17.1], [-4.29, 10.24, 18.19], [-1.09, 12.4, 18.44], [-7.37, 7.87, 18.57], [-4.17, 14.77, 18.82], [-5.64, 9.06, 19.91], [-8.46, 6.79, 19.91], [-7.11, 5.71, 21.0], [-9.56, 7.86, 21.27], [-4.58, 12.43, 21.37], [-1.36, 10.28, 21.59], [-2.82, 13.55, 22.72], [-5.64, 11.32, 22.72], [-4.37, 10.21, 23.83], [-1.06, 12.38, 24.05], [-7.49, 7.85, 24.2], [-4.07, 14.5, 24.65], [-6.02, 9.38, 25.58], [-2.68, 15.67, 25.59], [-6.82, 5.59, 26.54], [-9.5, 7.66, 26.95], [3.79, 7.94, 7.3], [1.34, 5.67, 7.45], [-6.09, 17.26, 9.3], [2.59, 6.72, 8.45], [-7.2, 14.78, 9.61], [1.82, 7.91, 10.01], [1.07, 3.35, 10.11], [-7.04, 10.26, 10.37], [2.82, 4.53, 11.45], [-0.01, 2.24, 11.45], [-9.94, 10.2, 12.53], [-6.73, 12.4, 12.81], [3.91, 7.87, 12.93], [1.47, 5.71, 13.19], [0.0, 0.0, 14.28], [2.82, 6.79, 14.28], [-7.11, 14.77, 15.37], [1.73, 7.87, 15.62], [1.09, 3.34, 15.75], [-6.99, 10.24, 16.0], [2.82, 4.53, 17.1], [0.0, 2.26, 17.1], [-9.93, 10.24, 18.19], [-6.73, 12.4, 18.44], [3.91, 7.87, 18.57], [1.47, 5.71, 18.82], [0.0, 0.0, 19.91], [2.82, 6.79, 19.91], [-7.11, 14.77, 21.0], [1.73, 7.89, 21.27], [1.12, 3.37, 21.44], [-7.01, 10.26, 21.63], [2.82, 4.58, 22.77], [0.07, 2.25, 22.79], [-9.95, 10.22, 23.95], [-6.74, 12.4, 24.11], [4.35, 7.87, 24.35], [1.52, 5.97, 24.38], [-0.33, 0.72, 25.92], [2.94, 6.99, 25.45], [-7.51, 14.69, 26.82], [1.8, 8.29, 26.62], [-1.84, 7.94, 7.3], [-4.3, 5.67, 7.45], [-0.46, 8.21, 9.3], [-3.05, 6.72, 8.45], [-1.56, 5.72, 9.61], [-3.82, 7.91, 10.01], [1.07, 12.41, 10.11], [-1.4, 1.2, 10.37], [-2.82, 4.53, 11.45], [-0.01, 11.3, 11.45], [1.33, 10.2, 12.53], [-1.09, 3.34, 12.81], [-1.73, 7.87, 12.93], [-4.17, 5.71, 13.19], [0.0, 9.06, 14.28], [-2.82, 6.79, 14.28], [-1.47, 5.71, 15.37], [-3.91, 7.87, 15.62], [1.09, 12.4, 15.75], [-1.35, 1.18, 16.0], [-2.82, 4.53, 17.1], [0.0, 11.32, 17.1], [1.35, 10.24, 18.19], [-1.09, 3.34, 18.44], [-1.73, 7.87, 18.57], [-4.17, 5.71, 18.82], [0.0, 9.06, 19.91], [-2.82, 6.79, 19.91], [-1.47, 5.71, 21.0], [-3.92, 7.87, 21.27], [1.13, 12.39, 21.34], [-1.31, 1.21, 21.66], [-2.79, 4.49, 22.72], [0.04, 11.3, 22.69], [1.28, 10.19, 23.85], [-1.06, 3.34, 24.13], [-1.65, 7.81, 24.05], [-4.1, 5.59, 24.52], [-0.43, 9.42, 25.58], [-2.74, 6.8, 25.44], [-1.43, 5.84, 26.71], [-3.93, 8.05, 26.59], [-7.97, 12.32, 40.73], [0.44, 0.7, 39.84], [-8.96, 11.37, 38.0], [5.14, 8.81, 37.05], [-9.98, 10.24, 35.12], [-7.87, 12.22, 34.27], [0.12, 0.2, 32.26], [-9.01, 11.15, 31.53], [4.86, 8.44, 29.56], [-9.88, 10.59, 28.54], [-0.22, 7.8, 40.73], [-3.08, 5.23, 39.84], [-1.2, 6.84, 38.0], [-4.02, 4.28, 37.05], [-2.23, 5.71, 35.12], [-0.12, 7.69, 34.27], [-3.32, 4.87, 32.36], [-1.22, 6.78, 31.39], [0.65, 12.34, 28.96], [-2.75, 5.44, 28.89], [4.01, 7.8, 40.73], [1.14, 5.23, 39.84], [3.02, 6.84, 38.0], [0.21, 4.28, 37.05], [2.0, 5.71, 35.12], [4.11, 7.69, 34.27], [0.85, 4.69, 32.15], [3.04, 6.68, 31.22], [-0.53, 3.58, 29.5], [1.8, 5.49, 28.62], [-3.75, 12.32, 40.73], [-6.61, 9.76, 39.84], [-4.73, 11.37, 38.0], [-7.55, 8.81, 37.05], [-5.75, 10.24, 35.12], [-3.64, 12.22, 34.27], [-6.69, 9.4, 32.27], [-4.55, 11.37, 31.38], [-7.94, 8.29, 29.57], [-6.03, 10.25, 28.3], [0.48, 12.32, 40.73], [-2.38, 9.76, 39.84], [-0.5, 11.37, 38.0], [-3.32, 8.81, 37.05], [-1.52, 10.24, 35.12], [0.59, 12.22, 34.27], [-2.53, 9.35, 32.32], [-0.41, 11.36, 31.52], [-3.6, 8.39, 29.35], [-1.28, 10.22, 28.2], [-0.93, 3.27, 40.73], [1.85, 9.76, 39.84], [-1.91, 2.31, 38.0], [0.91, 8.81, 37.05], [2.71, 10.24, 35.12], [-0.82, 3.17, 34.27], [1.61, 9.21, 32.28], [-2.05, 2.24, 31.59], [0.62, 8.26, 29.57], [3.16, 10.37, 28.07], [-8.68, 7.8, 40.73], [-5.9, 14.29, 39.84], [-4.02, 15.9, 38.0], [-6.84, 13.34, 37.05], [-5.05, 14.77, 35.12], [-8.58, 7.69, 34.27], [-6.17, 13.79, 32.24], [-4.02, 15.75, 31.5], [-7.41, 12.58, 29.54], [-5.18, 14.95, 28.51], [-4.45, 7.8, 40.73], [-1.68, 14.29, 39.84], [-5.43, 6.84, 38.0], [-2.61, 13.34, 37.05], [-6.45, 5.71, 35.12], [-4.35, 7.69, 34.27], [-1.86, 13.88, 32.39], [-5.44, 6.8, 31.35], [-3.66, 12.06, 28.6], [-1.62, 14.36, 29.06]], "largest_force_eV_per_A": 0.043}, "notes_on_the_results": {"warnings": ["InPS₄'s bare levels, and so the dipole, are those of its partly filled plane, and may be far from a real surface's. So may the line-up, where the crystals hardly bond.", "The joined cell has rearranged, moving an atom of Sn in Sn by 1.2 Å, and another search could end elsewhere."]}, "run_times": ["structure search with the learned potential PET-MAD and D3 (206 atoms): 467 s on 16 vCPUs (AMD EPYC).", "r²SCAN+rVV10 potentials and edges of a bulk crystal in our DFT code (6 atoms): 9 s on 16 vCPUs (AMD EPYC).", "HSE06 band edges of a bulk crystal in our DFT code (6 atoms): 31 s on 16 vCPUs (Intel Xeon).", "r²SCAN+rVV10 relaxation of a slab in our DFT code, 3 runs (80 to 206 atoms): 117 to 627 s each on 16 vCPUs (AMD EPYC).", "r²SCAN+rVV10 single point of a slab in our DFT code (206 atoms): 199 s on 60 vCPUs (Intel Xeon).", "r²SCAN+rVV10 single point of a slab in our DFT code, 2 runs (80 to 126 atoms): 35 to 178 s each on 16 vCPUs (AMD EPYC, Intel Xeon)."]}